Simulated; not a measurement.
{"formula": "InAsS3", "space_group": "Pnma", "property": "Raman spectrum", "method": {"name": "harmonic modes at Γ, from force constants by displacements in r²SCAN+rVV10, and Born charges and Raman tensors by perturbation theory in r²SCAN, with Placzek's formula for a powder's areas at 532 nm and 300 K, off resonance", "program": "The DFT code, with our own scripts for the modes, their symmetries and their areas", "known_error": "In our tests on 40 insulators, half of 110 measured Raman lines were met within 1.4%, and nine in ten within 7%; the line of largest area was the one that is measured strongest in 8 of 10 crystals (whose spectra we took from memory), and no efficiency was set against a measured one."}, "notes": ["Strongest means of largest area. Widths aren't calculated, and a narrow line may stand taller.", "Only a few kinds of bond are examined in naming a mode's motion, so it may also stretch others.", "The remaining notes are on the crystal's structure and ground state.", "The gap in r²SCAN+rVV10 is typically 20 to 30% too narrow, by our tests."], "caution": "Some of these results are doubtful; see the notes after them.", "structure": {"cell": {"a": 9.501, "b": 3.68, "c": 13.216}, "sites": [["In", "4c", 0.1467, 0.25, 0.0414], ["As", "4c", 0.0479, 0.25, 0.634], ["S", "4c", 0.0011, 0.25, 0.8794], ["S", "4c", 0.1583, 0.25, 0.4807], ["S", "4c", 0.3162, 0.25, 0.2001]], "relaxed_in": "r²SCAN+rVV10", "starting_structure": "a guess, made by putting other elements into another crystal's structure, and relaxing or resizing it with learned potentials"}, "values": {"lines_allowed_by_symmetry": 30, "strongest_line_cm-1": 66, "strongest_line_percent_of_area": 18, "strongest_line_efficiency_1e-9_per_cm_per_sr": 7000, "total_efficiency_1e-9_per_cm_per_sr": 40000, "lines": [{"frequency_cm-1": 59, "symmetry": "B2g", "area_percent_of_strongest": "<1", "kinetic_energy_and_motion": "In 77%, S 22%"}, {"frequency_cm-1": 65, "symmetry": "Ag", "area_percent_of_strongest": 13, "kinetic_energy_and_motion": "In 67%, As 20%"}, {"frequency_cm-1": 66, "symmetry": "B1g", "area_percent_of_strongest": 100, "kinetic_energy_and_motion": "As 61%, In 21%, S 18%"}, {"frequency_cm-1": 68, "symmetry": "B3g", "area_percent_of_strongest": 56, "kinetic_energy_and_motion": "As 73%, S 16%"}, {"frequency_cm-1": 73, "symmetry": "Ag", "area_percent_of_strongest": 71, "kinetic_energy_and_motion": "As 49%, S 35%, In 16%"}, {"frequency_cm-1": 73, "symmetry": "B2g", "area_percent_of_strongest": 2, "kinetic_energy_and_motion": "As 65%, S 32%"}, {"frequency_cm-1": 82, "symmetry": "B3g", "area_percent_of_strongest": 9, "kinetic_energy_and_motion": "In 74%"}, {"frequency_cm-1": 83, "symmetry": "B1g", "area_percent_of_strongest": 20, "kinetic_energy_and_motion": "In 64%, As 25%"}, {"frequency_cm-1": 86, "symmetry": "Ag", "area_percent_of_strongest": 44, "kinetic_energy_and_motion": "As 53%, S 27%, In 21%"}, {"frequency_cm-1": 99, "symmetry": "B2g", "area_percent_of_strongest": 1, "kinetic_energy_and_motion": "As 60%, S 27%"}, {"frequency_cm-1": 166, "symmetry": "B2g", "area_percent_of_strongest": "<1", "kinetic_energy_and_motion": "In 69%, S 18%"}, {"frequency_cm-1": 167, "symmetry": "Ag", "area_percent_of_strongest": 6, "kinetic_energy_and_motion": "In 61%, As 22%, S 17%"}, {"frequency_cm-1": 176, "symmetry": "Ag", "area_percent_of_strongest": 6, "kinetic_energy_and_motion": "S 95%"}, {"frequency_cm-1": 177, "symmetry": "B1g", "area_percent_of_strongest": 20, "kinetic_energy_and_motion": "S 100%"}, {"frequency_cm-1": 181, "symmetry": "B3g", "area_percent_of_strongest": 17, "kinetic_energy_and_motion": "S 100%"}, {"frequency_cm-1": 189, "symmetry": "B2g", "area_percent_of_strongest": 2, "kinetic_energy_and_motion": "S 93%"}, {"frequency_cm-1": 210, "symmetry": "B3g", "area_percent_of_strongest": 29, "kinetic_energy_and_motion": "S 85%; stretches As–S"}, {"frequency_cm-1": 211, "symmetry": "B1g", "area_percent_of_strongest": 41, "kinetic_energy_and_motion": "S 84%; stretches As–S"}, {"frequency_cm-1": 248, "symmetry": "Ag", "area_percent_of_strongest": 6, "kinetic_energy_and_motion": "S 81%, In 19%"}, {"frequency_cm-1": 249, "symmetry": "B2g", "area_percent_of_strongest": "<1", "kinetic_energy_and_motion": "S 80%, In 19%"}, {"frequency_cm-1": 257, "symmetry": "B3g", "area_percent_of_strongest": "<1", "kinetic_energy_and_motion": "S 85%"}, {"frequency_cm-1": 258, "symmetry": "B1g", "area_percent_of_strongest": 3, "kinetic_energy_and_motion": "S 86%"}, {"frequency_cm-1": 279, "symmetry": "Ag", "area_percent_of_strongest": 5, "kinetic_energy_and_motion": "S 86%"}, {"frequency_cm-1": 280, "symmetry": "B2g", "area_percent_of_strongest": "<1", "kinetic_energy_and_motion": "S 92%"}, {"frequency_cm-1": 314, "symmetry": "Ag", "area_percent_of_strongest": 79, "kinetic_energy_and_motion": "S 90%"}, {"frequency_cm-1": 323, "symmetry": "B2g", "area_percent_of_strongest": "<1", "kinetic_energy_and_motion": "S 86%"}, {"frequency_cm-1": 331, "symmetry": "Ag", "area_percent_of_strongest": 17, "kinetic_energy_and_motion": "S 75%, As 23%; stretches As–S"}, {"frequency_cm-1": 333, "symmetry": "B2g", "area_percent_of_strongest": 1, "kinetic_energy_and_motion": "S 73%, As 25%; stretches As–S"}, {"frequency_cm-1": 339, "symmetry": "Ag", "area_percent_of_strongest": 21, "kinetic_energy_and_motion": "S 80%, As 18%; stretches As–S"}, {"frequency_cm-1": 341, "symmetry": "B2g", "area_percent_of_strongest": "<1", "kinetic_energy_and_motion": "S 78%, As 22%; stretches As–S"}], "optical_modes_by_where_symmetry_allows_them": {"Raman": "10Ag + 5B1g + 10B2g + 5B3g", "infrared": "9B1u + 4B2u + 9B3u", "neither Raman nor infrared": "5Au"}, "mean_electronic_permittivity": 7.89}, "ground_state": {"method": "r²SCAN+rVV10", "program": "dft", "energy_above_hull_meV_per_atom": 43, "magnetic_order": "none"}, "notes_on_the_results": {"notes": ["The line at 314 cm⁻¹ is 79% as strong as the strongest, so the calculation's error could make them change places.", "In the vibration at 66 cm⁻¹, with the largest move of an atom taken as 0.1 Å, the first-order changes of length include −0.03 to +0.03 Å for As–S (2.28 to 2.41 Å long, and changing most at 2.41).", "For the three strongest lines, the sites with at least 15% of the kinetic energy are: As (61%) and In (21%) in the B1g line at 66 cm⁻¹; S1 (61%) and S2 (22%) in the Ag line at 314 cm⁻¹; As (49%), S3 (20%) and In (16%) in the Ag line at 73 cm⁻¹. An element's sites are numbered in the structure's order.", "With a least direct gap of only 1.15 eV in r²SCAN+rVV10, the Raman strengths are rough, and in our test a gap of 1.2 eV gave ZnO the wrong strongest line. They grow fast as a gap narrows, so any error in the gap shows in them, and a laser of 2.33 eV that is near the real gap, or above it, gives other strengths, by resonance.", "A separate calculation of its harmonic spectrum, by frozen waves, found no imaginary mode at its own wavevectors.", "The remaining notes are on the crystal's structure and ground state.", "An estimate puts this formula's other structure higher. It rests on a stored DFT result in the DFT code's r²SCAN, shifted by a fit to the scale of the DFT code's r²SCAN+rVV10. Only the shift depends on a structure that a learned potential relaxed."]}, "run_times": {"this_property": ["r²SCAN+rVV10 finite-difference Γ-point phonons with their ground state (20 atoms, 60 k-points): 2.5 min on 16 vCPUs (AMD EPYC).", "r²SCAN DFPT permittivity and Born charges with their ground state (20 atoms, 60 k-points, further k-points of its own for the field's response): 2.1 min on 16 vCPUs (AMD EPYC).", "r²SCAN DFPT Raman tensors and χ⁽²⁾ with their ground state (20 atoms, 36 k-points, 260-point k-mesh for the density and further k-points of its own for the field's response): 12 min on 16 vCPUs (AMD EPYC).", "Together these used 4.5 vCPU-hours."]}}